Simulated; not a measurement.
{"formula": "Gd5As2O10I", "space_group": "C2/m", "property": "refractive index and optical absorption", "method": {"name": "r²SCAN by independent particles, moved to HSE06's gap, without excitons, local fields, phonons or spin–orbit coupling", "program": "dft", "known_error": "We have no test on magnets, and in our tests on 54 other crystals with direct gaps over 1.2 eV, it missed the refractive index measured below the gap by 3% on average."}, "notes": ["In a magnet one shift for all transitions is crude, and those within an ion's own shell, which colour many such crystals, are missing. If p, d or f levels of I form a band edge, spin–orbit coupling mixes them, which can brighten a weak or forbidden transition, though not one that parity forbids, and can shrink the spread between polarisations. r²SCAN misplaces the f levels of Gd, so the transitions from or to them are unreliable.", "The remaining notes are on the crystal's structure and ground state.", "The gap in r²SCAN is typically 20 to 30% too narrow, by our tests.", "r²SCAN can choose the wrong magnetic order, or give one to a crystal that really has none."], "structure": {"cell": {"a": 12.246, "b": 5.639, "c": 9.038, "beta": 116.51}, "sites": [["Gd", "2a", 0, 0, 0], ["Gd", "4i", 0.256, 0, 0.8806], ["Gd", "4i", 0.4977, 0, 0.7126], ["As", "4i", 0.2204, 0, 0.3852], ["O", "4i", 0.365, 0, 0.3927], ["O", "8j", 0.1189, 0.2536, 0.9141], ["O", "8j", 0.1438, 0.236, 0.2399], ["I", "2c", 0, 0, 0.5]], "relaxed_in": "r²SCAN", "starting_structure": "a guess, made by putting other elements into another crystal's structure, and relaxing or resizing it with learned potentials"}, "values": {"refractive_index_at_long_wavelengths": 2.1, "electronic_permittivity": 4.42, "refractive_index_at_589_nm": 2.16, "refractive_index_at_589_nm_by_polarisation": {"at 3° from c": 2.11, "along b": 2.16, "nearly perpendicular to the bc plane": 2.19}, "birefringence_at_long_wavelengths": 0.073, "birefringence_at_589_nm": 0.08, "abbe_number": 28, "onset_of_direct_absorption_at_1_per_μm_eV": 4.1, "onset_above_band_gap_eV": 0.05, "onset_of_direct_absorption_at_10_per_μm_eV": 4.3, "direct_absorption_at_589_nm_per_μm": 0, "efficiency_of_an_ideal_solar_cell_0.5_μm_thick_by_direct_absorption_percent": 0.0}, "ground_state": {"method": "r²SCAN", "program": "dft", "energy_above_hull_meV_per_atom": 0, "magnetic_order": "antiferromagnetic"}, "notes_on_the_results": {"notes": ["Every transition is moved up by 0.78 eV, which makes the least direct gap 4.07 eV, as in HSE06. That is also its band gap, to within 0.02 eV.", "The transition across r²SCAN's least direct gap is weak: its Kane energy 2|p|²/m is 0.43 eV, as a mean over polarisations. The first transition at that point whose mean Kane energy is 1 eV or more lies 0.90 eV higher.", "Some polarisation reaches 1 per μm at 4.07 eV, and at 4.22 eV all of them do, a spread of 0.15 eV. The first polarisation lies at 6° from c and the last at 6° from a, 76° apart.", "Up to 11 eV, the mean ε₂, smoothed by 0.1 eV, has a peak of 6.0 at 7.8 eV.", "The onsets share the error of HSE06's gap. In our tests on crystals other than halides to which it gave 4 to 6 eV, HSE06 missed 14 measured band gaps by 0.4 eV on average, nearly always too narrow, and 28 edges of absorption by as much, either way."]}, "run_times": {"this_property": ["HSE06 single point with band energies (36 atoms, 12 k-points, bands at 4 k-points, spin-polarised): 45 s on 32 vCPUs (AMD EPYC).", "r²SCAN single point with independent-particle optics (36 atoms, 80 k-points, 40-point k-mesh for the optics, 432 bands, k·p interpolation between the k-points, spin-polarised): 3.2 min on 16 vCPUs (AMD EPYC).", "r²SCAN single point with independent-particle optics (36 atoms, 80 k-points, 1 k-point for the optics, 179 empty bands, spin-polarised): 5.5 min on 16 vCPUs (Intel Xeon).", "Together these used 2.7 vCPU-hours."]}}